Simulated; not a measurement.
{"formula": "Li3BaReN3", "space_group": "R-3", "property": "effective masses", "method": {"name": "r²SCAN without spin–orbit coupling or phonons, as the bare bands' conductivity masses, averaged over each edge's carriers at 300 K", "program": "The DFT code and BoltzTraP2 26.3.1", "known_error": "In our tests against HSE06 with spin–orbit coupling, r²SCAN's mean masses were 8% off for the electrons of 12 semiconductors and 13% off for the holes of nine, which were mostly too light."}, "notes": ["A carrier's mass is the harmonic mean over directions.", "The distance to the next band is the least at one k-point, among the states within 0.1 eV of the edge.", "Spin–orbit coupling on its heavy atoms can change the masses markedly.", "Coordinates of k are in the reciprocal axes of the conventional cell."], "values": {"electron_mass_mₑ": 0.92, "electron_masses_by_direction_mₑ": {"in the ab plane": 0.7, "along c": 2.3}, "electron_density_of_states_mass_mₑ": 2.8, "effective_density_of_conduction_states_at_300_K_per_cm3": 1.2e+20, "conduction_bottom_at": "zone-boundary point k = (0.5, 0, 0.5)", "distance_to_the_next_conduction_band_eV": 0.3, "hole_mass_mₑ": 1.3, "hole_masses_by_direction_mₑ": {"in the ab plane": 0.95, "along c": 5.5}, "hole_density_of_states_mass_mₑ": 5.3, "effective_density_of_valence_states_at_300_K_per_cm3": 3.1e+20, "valence_top_at": "near k = (0.28, 0.34, 0.86)", "distance_to_the_next_valence_band_eV": 0.06}, "structure": {"cell": {"a": 5.944, "c": 20.139}, "sites": [["Li", "18f", 0.0255, 0.3943, 0.3675], ["Ba", "6c", 0, 0, 0.1634], ["Re", "6c", 0, 0, 0.4372], ["N", "18f", 0.0049, 0.2955, 0.5971]], "relaxed_in": "r²SCAN", "starting_structure": "a guess, made by putting other elements into a structure that a learned potential had relaxed, and scaling its cell"}, "ground_state": {"method": "r²SCAN", "program": "dft", "energy_above_hull_meV_per_atom": 0, "magnetic_order": "none"}, "notes_on_the_results": {"notes": ["The remaining notes are on the crystal's structure and ground state.", "At its size, the gap in r²SCAN is typically 20 to 40% too narrow, by our tests, and can be under half the real one."]}, "run_times": {"this_property": ["r²SCAN single point with band energies, 2 runs (16 atoms, 4×4×4 k-mesh): 9 s (bands at 1 k-point) and 16 s (bands at 43 k-points) on 4 vCPUs (Intel Xeon).", "r²SCAN single point with band energies, 5 runs (16 atoms, 4×4×4 k-mesh): from 8 s (bands at 249 k-points) to 17 s (bands at 320 k-points) on 16 vCPUs (Intel Xeon), summing to 57 s.", "BoltzTraP2, band interpolation and Boltzmann transport (16 atoms, 5 bands, 782 irreducible k-points): 44 s on 4 vCPUs (Intel Xeon).", "Together these used 20 vCPU-minutes."]}}